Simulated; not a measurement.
{"series": "Adsorption of compounds of Hf on amorphous HfO₂ with 6.7 OH per nm²", "what_changes": "the ligands", "about": "These values are gathered from the members' own records, and the series may have further members that aren't given here. A pair of members is compared in the methods that have both. The methods disagree on it if two put it in opposite orders, each by more than any stated margin, and it's otherwise too close to tell if one is within that margin. Signs are counted likewise. A percentage is null where the mean size is within the margin. Agreement between methods doesn't show that they're right.", "quantities": [{"quantity": "adsorption energy, in eV", "methods_and_checks": ["Plane-wave PAW DFT, with one adsorbate in a periodic slab's cell. A learned potential proposed the poses, r²SCAN+rVV10 relaxed the best, and the other functionals took its lowest structure, which they relaxed again on metals and left as it was elsewhere, so another form may be lower in them. Each value is for the lowest structure found in which the adsorbate stays whole, counted from the clean slab and the free adsorbate, and is negative for binding. A member that reacted in every start, or in effect in its lowest structure, is missing. Reactions weren't searched for and no barrier was calculated, so a member with no remark on a lower product may be only metastable too. Members can also differ in their cell, as each one's coverage shows, and unlike surfaces in their slab's thickness and in how fully they're ended."], "members": [{"member": "HfF4", "note": "0.8 per nm²; Hf bonded to the surface's O at 2.16 Å, hydrogen-bonded, reaching below the outermost atoms; its class is unchecked against measurements", "r²SCAN+rVV10": -3.47, "rev-vdW-DF2": -2.69, "RPBE-D3": -1.97, "HSE06-D3": -3.16, "ωB97M-V": -3.54}, {"member": "HfCl4", "note": "0.8 per nm²; Hf bonded to the surface's O at 2.13 Å, hydrogen-bonded, reaching below the outermost atoms; its class is unchecked against measurements", "r²SCAN+rVV10": -2.85, "rev-vdW-DF2": -2.36, "RPBE-D3": -2.17, "HSE06-D3": -3.03, "ωB97M-V": -3.01}, {"member": "HfBr4", "note": "0.8 per nm²; Hf bonded to the surface's O at 2.13 Å, hydrogen-bonded; its class is unchecked against measurements", "r²SCAN+rVV10": -2.87, "rev-vdW-DF2": -2.35, "RPBE-D3": -2.28, "HSE06-D3": -3.17, "ωB97M-V": -3.07}, {"member": "HfI4", "note": "0.8 per nm²; Hf bonded to the surface's O at 2.12 Å, hydrogen-bonded; its class is unchecked against measurements", "r²SCAN+rVV10": -2.93, "rev-vdW-DF2": -2.4, "RPBE-D3": -2.43, "HSE06-D3": -3.44, "ωB97M-V": -3.24}, {"member": "Hf(OMe)4", "note": "0.8 per nm²; Hf bonded to the surface's O at 2.18 Å, hydrogen-bonded, reaching below the outermost atoms; counted from the monomer, though its vapour can be largely dimers; its class is unchecked against measurements", "r²SCAN+rVV10": -3.54, "rev-vdW-DF2": -2.75, "RPBE-D3": -2.19, "HSE06-D3": -3.3, "ωB97M-V": -3.63}, {"member": "HfCp2Cl2", "note": "0.8 per nm²; Cl partly bonded to the surface's Hf at 3.38 Å, hydrogen-bonded, reaching below the outermost atoms; its class is unchecked against measurements", "r²SCAN+rVV10": -1.34, "rev-vdW-DF2": -1.17, "RPBE-D3": -1.39, "HSE06-D3": -1.7, "ωB97M-V": -1.51}, {"member": "HfCp2Me2", "note": "0.8 per nm²; no bond to the surface, reaching below the outermost atoms; its class is unchecked against measurements", "r²SCAN+rVV10": -1.22, "rev-vdW-DF2": -1.01, "RPBE-D3": -1.25, "HSE06-D3": -1.51, "ωB97M-V": -1.31}, {"member": "Hf(MeCp)2Me(OMe)", "note": "0.4 per nm²; hydrogen-bonded, reaching below the outermost atoms; its class is unchecked against measurements", "r²SCAN+rVV10": -1.51, "rev-vdW-DF2": -1.23, "RPBE-D3": -1.47, "HSE06-D3": -1.74, "ωB97M-V": -1.64}, {"member": "Hf(NMe2)4", "note": "0.8 per nm²; Hf bonded to the surface's O at 2.13 Å, hydrogen-bonded, with 1 Hf–O bond of the slab opened; the search also met a lower product of a reaction, at -3.05 eV in r²SCAN+rVV10; its class is unchecked against measurements", "r²SCAN+rVV10": -2.19, "rev-vdW-DF2": -1.83, "RPBE-D3": -1.83, "HSE06-D3": -2.18, "ωB97M-V": -2.24}, {"member": "HfCp(NMe2)3", "note": "0.8 per nm²; Hf bonded to the surface's O at 2.14 Å, hydrogen-bonded, with 1 Hf–O bond of the slab opened; the search also met a lower product of a reaction, at -2.19 eV in r²SCAN+rVV10; its class is unchecked against measurements", "r²SCAN+rVV10": -1.63, "rev-vdW-DF2": -1.25, "RPBE-D3": -1.27, "HSE06-D3": -1.61, "ωB97M-V": -1.72}, {"member": "Hf(OiPr)4", "note": "0.4 per nm²; Hf bonded to the surface's O at 2.15 Å, hydrogen-bonded, reaching below the outermost atoms; counted from the monomer, though its vapour can be largely dimers; its class is unchecked against measurements", "r²SCAN+rVV10": -3.41, "rev-vdW-DF2": -2.82, "RPBE-D3": -2.62, "HSE06-D3": -3.48, "ωB97M-V": -3.54}, {"member": "Hf(NEtMe)4", "note": "0.4 per nm²; Hf bonded to the surface's O at 2.25 Å, with 1 Hf–N bond much stretched, reaching below the outermost atoms; the search also met a lower product of a reaction, at -2.49 eV in r²SCAN+rVV10; its class is unchecked against measurements; its own record has a doubt", "r²SCAN+rVV10": -1.95, "rev-vdW-DF2": -1.38, "RPBE-D3": -1.57, "HSE06-D3": -2.07, "ωB97M-V": -2.21}, {"member": "Hf(OtBu)4", "note": "0.4 per nm²; Hf bonded to the surface's O at 2.16 Å, hydrogen-bonded, reaching below the outermost atoms; its class is unchecked against measurements", "r²SCAN+rVV10": -2.5, "rev-vdW-DF2": -1.82, "RPBE-D3": -1.84, "HSE06-D3": -2.5, "ωB97M-V": -2.72}, {"member": "Hf(NEt2)4", "note": "0.4 per nm²; hydrogen-bonded, reaching below the outermost atoms; the search also met a lower product of a reaction, at -2.16 eV in r²SCAN+rVV10; its class is unchecked against measurements", "r²SCAN+rVV10": -1.51, "rev-vdW-DF2": -1.13, "RPBE-D3": -1.49, "HSE06-D3": -1.72, "ωB97M-V": -1.59}], "agreement": {"margin": 0.05, "all methods": {"on_each_member's_sign": {"agree": 14, "disagree": 0}, "on_each_pair's_order": {"agree": 70, "disagree": 10, "too_close_to_tell": 11}}, "rev-vdW-DF2 against r²SCAN+rVV10": {"on_each_member's_sign": {"agree": 14, "disagree": 0}, "on_each_pair's_order": {"agree": 82, "disagree": 2, "too_close_to_tell": 7}, "mean_difference": 0.481, "mean_absolute_difference_as_percent_of_the_mean_size": 20.4, "mean_absolute_difference_in_changes_between_members_as_percent_of_their_mean_size": 23.3}, "RPBE-D3 against r²SCAN+rVV10": {"on_each_member's_sign": {"agree": 14, "disagree": 0}, "on_each_pair's_order": {"agree": 76, "disagree": 10, "too_close_to_tell": 5}, "mean_difference": 0.511, "mean_absolute_difference_as_percent_of_the_mean_size": 22.2, "mean_absolute_difference_in_changes_between_members_as_percent_of_their_mean_size": 54.6}, "HSE06-D3 against r²SCAN+rVV10": {"on_each_member's_sign": {"agree": 14, "disagree": 0}, "on_each_pair's_order": {"agree": 78, "disagree": 7, "too_close_to_tell": 6}, "mean_difference": -0.121, "mean_absolute_difference_as_percent_of_the_mean_size": 8.7, "mean_absolute_difference_in_changes_between_members_as_percent_of_their_mean_size": 26.6}, "ωB97M-V against r²SCAN+rVV10": {"on_each_member's_sign": {"agree": 14, "disagree": 0}, "on_each_pair's_order": {"agree": 87, "disagree": 0, "too_close_to_tell": 4}, "mean_difference": -0.146, "mean_absolute_difference_as_percent_of_the_mean_size": 6.2, "mean_absolute_difference_in_changes_between_members_as_percent_of_their_mean_size": 9.0}}}]}